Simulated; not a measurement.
{"series": "Single impacts of Ar at 25 eV on Mo(110), along the normal, aimed at point 1 of an evenly scattered sequence", "what_changes": "the surface's ending or coverage, and with it the atoms at the aim", "about": "These values are gathered from the members' own records, and the series may have further members that aren't given here. A pair of members is compared in the methods that have both. The methods disagree on it if two put it in opposite orders, each by more than any stated margin, and it's otherwise too close to tell if one is within that margin. Signs are counted likewise. A percentage is null where the mean size is within the margin. Agreement between methods doesn't show that they're right.", "quantities": [{"quantity": "the share of its energy that the projectile takes away, in %", "methods_and_checks": [{"for": ["Mo(110), with half a layer of O in threefold hollows (2×1)"], "about": "Each value is from one trajectory of a neutral atom into a slab at rest, by Born–Oppenheimer dynamics in VASP in the functional that is named. It hasn't been checked against measurements. The periodic cells are small, which can change what leaves and the damage. Such cells were tested against much larger ones with Ar, on a learned potential. Where either cell lost an atom off its top, both lost as many in about 70%. The counts of broken bonds differed by 28% of their mean. Bonds are judged by distance."}, {"for": ["bare Mo(110)"], "about": "Each value is from one trajectory of a neutral atom into a slab at rest, by Born–Oppenheimer dynamics in VASP in the functional that is named. In r²SCAN this method passed our check against measured scattering and trapping of noble gases on Pt and W, which doesn't test damage or sputtering. The periodic cells are small, which can change what leaves and the damage. Such cells were tested against much larger ones with Ar, on a learned potential. Where either cell lost an atom off its top, both lost as many in about 70%. The counts of broken bonds differed by 28% of their mean. Bonds are judged by distance."}], "members": [{"member": "Mo(110), with half a layer of O in threefold hollows (2×1)", "note": "In r²SCAN: The Ar is reflected, and keeps 7.45 eV (29.8% of its energy). Nothing else leaves within 341 fs. No bond is left broken or new.", "r²SCAN": 29.8}, {"member": "bare Mo(110)", "note": "In r²SCAN: The Ar is reflected, and keeps 9.30 eV (37.2% of its energy). Nothing else leaves within 349 fs. No bond is left broken or new.", "r²SCAN": 37.2}]}, {"quantity": "the projectile's greatest depth beneath the top layer of Mo atoms, in Å", "methods_and_checks": [{"for": ["Mo(110), with half a layer of O in threefold hollows (2×1)"], "about": "Each value is from one trajectory of a neutral atom into a slab at rest, by Born–Oppenheimer dynamics in VASP in the functional that is named. It hasn't been checked against measurements. That layer's height is the one above which the slab at rest has about one such atom per 30 Å²."}, {"for": ["bare Mo(110)"], "about": "Each value is from one trajectory of a neutral atom into a slab at rest, by Born–Oppenheimer dynamics in VASP in the functional that is named. In r²SCAN this method passed our check against measured scattering and trapping of noble gases on Pt and W, which doesn't test damage or sputtering. That layer's height is the one above which the slab at rest has about one such atom per 30 Å²."}], "members": [{"member": "Mo(110), with half a layer of O in threefold hollows (2×1)", "note": "Its highest Mo, which is bonded to 10 Mo and 2 O, lies 0.0 Å above that layer, and its highest atom of any kind 1.1 Å.", "r²SCAN": -0.88}, {"member": "bare Mo(110)", "note": "Its highest Mo, which is bonded to 10 Mo, lies 0.0 Å above that layer, and its highest atom of any kind 0.0 Å.", "r²SCAN": -1.0}]}, {"quantity": "the greatest kinetic energy of any of the slab's atoms, in eV", "methods_and_checks": [{"for": ["Mo(110), with half a layer of O in threefold hollows (2×1)"], "about": "Each value is from one trajectory of a neutral atom into a slab at rest, by Born–Oppenheimer dynamics in VASP in the functional that is named. It hasn't been checked against measurements."}, {"for": ["bare Mo(110)"], "about": "Each value is from one trajectory of a neutral atom into a slab at rest, by Born–Oppenheimer dynamics in VASP in the functional that is named. In r²SCAN this method passed our check against measured scattering and trapping of noble gases on Pt and W, which doesn't test damage or sputtering."}], "members": [{"member": "Mo(110), with half a layer of O in threefold hollows (2×1)", "r²SCAN": 7.89}, {"member": "bare Mo(110)", "r²SCAN": 9.57}]}, {"quantity": "the potential energy at the step with the greatest force on the projectile, in eV", "methods_and_checks": ["Single points in VASP on structures from one r²SCAN trajectory for each member, counted from the slab at rest and the projectile far away. All the methods share those structures, and what an impact leaves is partly chance, so their agreement doesn't make a jump between members a trend. No such energy has been checked against a measurement."], "members": [{"member": "Mo(110), with half a layer of O in threefold hollows (2×1)", "r²SCAN": 15.11, "r²SCAN+rVV10": 14.88, "PBEsol": 14.09, "RPBE": 15.79}, {"member": "bare Mo(110)", "r²SCAN": 14.7, "r²SCAN+rVV10": 14.49, "PBEsol": 13.74, "RPBE": 15.34}], "agreement": {"margin": 0.2, "all methods": {"on_each_member's_sign": {"agree": 2, "disagree": 0}, "on_each_pair's_order": {"agree": 1, "disagree": 0}}, "r²SCAN+rVV10 against r²SCAN": {"on_each_member's_sign": {"agree": 2, "disagree": 0}, "on_each_pair's_order": {"agree": 1, "disagree": 0}, "mean_difference": -0.22, "mean_absolute_difference_as_percent_of_the_mean_size": 1.5, "mean_absolute_difference_in_changes_between_members_as_percent_of_their_mean_size": 4.9}, "PBEsol against r²SCAN": {"on_each_member's_sign": {"agree": 2, "disagree": 0}, "on_each_pair's_order": {"agree": 1, "disagree": 0}, "mean_difference": -0.99, "mean_absolute_difference_as_percent_of_the_mean_size": 6.6, "mean_absolute_difference_in_changes_between_members_as_percent_of_their_mean_size": 14.6}, "RPBE against r²SCAN": {"on_each_member's_sign": {"agree": 2, "disagree": 0}, "on_each_pair's_order": {"agree": 1, "disagree": 0}, "mean_difference": 0.66, "mean_absolute_difference_as_percent_of_the_mean_size": 4.4, "mean_absolute_difference_in_changes_between_members_as_percent_of_their_mean_size": 9.8}}}]}